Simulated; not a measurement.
{"material": "P2₁3 FeSi(110) on Fd-3m La₂Hf₂O₇(110)", "family": "junctions of semiconductors and insulators", "design": {"substrate": "La2Hf2O7", "film": "FeSi", "fit": 1}, "method": "One abrupt interface between two stoichiometric slabs in vacuum, at 0 K, with the film strained to the substrate. Indices are on the axes of each space group's standard setting. Each crystal was relaxed beforehand in r²SCAN+rVV10 in VASP. The learned potential PET-MAD ranked its faces and endings, and with D3 chose the arrangement, and but for magnetic metals and some other magnets set the film's thinning and inner displacements and each slab's far face, which DFT holds as they are. r²SCAN+rVV10 in our DFT code (PAW, 480 eV, dipole correction) relaxed up to 6 Å on each side of the interface, and the same atoms of each slab alone, for up to three pairs of endings. The values are those of the pair with the highest work of separation less the cost of its two cuts, which is the potential's less what the bare slabs gain in DFT. Band edges are those of the unstrained bulk crystals in HSE06, plus any spin–orbit shift from r²SCAN in VASP, lined up by the atoms' potentials in each slab's middle, and followed to the interface along any field there.", "check_against_measurements": {"summary": "The valence offsets were compared with published measurements on 103 pairs, whatever face was measured, and the conduction offsets on 40, many of them derived from measured gaps. They were 0.91 and 0.93 eV off (root mean square). Half of the valence offsets were within 0.38 eV, but 19 missed by over 1 eV, and the worst by 3.9 eV. Sorted afterwards, those with a face that is said to be made neutral by a partly filled plane, or with a warning of a field, did no better than predicting no change, and those with a gap of over 6 eV were about 1.2 eV off. The work and the dipole are unchecked. About a fifth of the library was added after this comparison: most of its magnets, ordered alloys and semimetals, every crystal of over 24 atoms, and those with Pr, Nd or a noble gas.", "properties": {"valence offset": {"bar": "missed, with a mean error in a change of 0.92 eV, against a bar of 0.35 and 1.76 for predicting no change", "least_change_taken_as_resolved": "0.95 eV"}, "conduction offset": {"bar": "missed, with a mean error in a change of 0.70 eV, against a bar of 0.35 and 1.42 for predicting no change", "least_change_taken_as_resolved": "0.95 eV"}}}, "known_limit": "Our DFT code often warns that a k-mesh, which is shifted off Γ, lacks the crystal's symmetry. For 107 bulk crystals with that warning, the HSE06 gaps were within 0.1 eV of VASP's. Its effect on the slabs is untested.", "warnings": ["FeSi is taken to have no magnetic order, and so has no spin here, whether or not r²SCAN would give it a moment.", "Nothing tests how far the two crystals would react in time, or whether this interface could be grown. Other faces, endings or oxygen contents can give very different values."], "caution": "Some of these results are doubtful; see the notes after them.", "substrate": {"formula": "La2Hf2O7", "space_group": "Fd-3m", "lattice_lengths_A": [10.736, 10.736, 10.736], "face": "(110)", "cells_in_the_ending": 1, "outer_planes_before_relaxing": "O₂, LaHf at 0.3 Å, O₂ at 0.7 Å, La₂Hf₂O₆ at 2.2 Å (the cut goes through a plane of O₄, and leaves it partly filled, with O₂)", "on_the_relaxed_bare_face": "each element's outermost atom lies at a depth of 0.0 Å for O, 0.2 Å for La and 0.3 Å for Hf", "hse06_gap_eV": 5.9, "r2scan_rvv10_gap_without_spin_orbit_coupling_eV": 4.76, "spin_orbit_coupling_included": true, "bare_ionisation_energy_eV": 6.66, "bare_electron_affinity_eV": 0.76}, "film": {"formula": "FeSi", "space_group": "P2_13", "lattice_lengths_A": [4.399, 4.399, 4.399], "face": "(110)", "cells_in_the_ending": 1, "outer_planes_before_relaxing": "Si, FeSi at 0.6 Å, Fe₂ at 1.3 Å, FeSi at 2.1 Å", "on_the_relaxed_bare_face": "each element's outermost atom lies at a depth of 0.0 Å for Si and 0.6 Å for Fe", "note": "The lattice lengths are the unstrained crystal's, and the bare levels the strained film's.", "hse06_gap_eV": 1.46, "r2scan_rvv10_gap_without_spin_orbit_coupling_eV": 0.33, "spin_orbit_coupling_included": false, "bare_ionisation_energy_eV": 5.95, "bare_electron_affinity_eV": 4.49}, "fit": "3 cells of FeSi(110) on 1 of La₂Hf₂O₇(110), with [1-11] along [1-10], in 81.5 Å² and 302 atoms; the film is strained by −0.4% and −0.4% in the plane and +0.3% along its normal", "values": {"valence_offset_eV": 2.92, "conduction_offset_eV": -1.53, "work_of_separation_J_per_m2": 1.08, "shortest_distance_across_A": 1.7, "interface_dipole_eV": 2.2, "alignment": "straddling (type I), with the lower conduction edge in FeSi and the higher valence edge in FeSi"}, "standard_errors": {}, "definitions": {"valence_offset_eV": "The film's valence edge less the substrate's.", "conduction_offset_eV": "The film's conduction edge less the substrate's.", "work_of_separation_J_per_m2": "The energy to part the interface into two relaxed slabs, with the film still strained.", "shortest_distance_across_A": "The shortest distance between an atom of the substrate and one of the film.", "interface_dipole_eV": "How far joining raises the film's levels against the substrate's, from where a common vacuum level puts them."}, "search": ["the learned potential PET-MAD, with D3's dispersion, relaxed 32 placings, and has a work of separation of 1.07 J/m² for this one", "La₂Hf₂O₇ ends, before relaxing and in one cell of its face, in O₂, LaHf at 0.3 Å, O₂ at 0.7 Å, La₂Hf₂O₆ at 2.2 Å (the cut goes through a plane of O₄, and leaves it partly filled, with O₂)", "FeSi ends, before relaxing and in one cell of its face, in Si, FeSi at 0.6 Å, Fe₂ at 1.3 Å, FeSi at 2.1 Å", "FeSi is chiral, and the search may have laid it in either hand"], "other_endings": [], "bonding": "shortest distance across 1.70 Å (Si–O, the film's atom first); contacts within 1.17 times their covalent radii and 0.7 Å of both atoms' shortest: Si–O 2.5 per nm² at 1.70–1.73 Å, Fe–O 1.2 per nm² at 2.20 Å, Fe–Hf 1.2 per nm² at 2.69 Å, Si–Hf 1.2 per nm² at 2.76 Å, Fe–La 1.2 per nm² at 3.09 Å, Si–La 1.2 per nm² at 3.45 Å", "structure": {"cell_A": [[7.592, 0.0, 0.0], [0.0, 10.736, 0.0], [0.0, 0.0, 60.48]], "symbols": "O O La Hf O O La La Hf Hf O O O O O O O O O O La La Hf Hf O O O O La La Hf Hf O O O O O O O O O O La La Hf Hf O O O O La La Hf Hf O O O O O O O O O O La La Hf Hf O O O O La La Hf Hf O O O O O O O O O O La La Hf Hf O O O O La La Hf Hf O O O O O O O O La Hf O O Si Fe Si Fe Fe Fe Si Si Si Fe Si Fe Fe Fe Si Si Si Fe Si Fe Fe Fe Si Si Si Fe Si Fe Fe Fe Si Si Si Fe Si Fe Fe Fe Si Si Si Fe Si Fe Fe Fe Si Si Si Fe Si Fe Fe Fe Si Si Si Fe Si Fe Fe Fe Si Si Si Fe Si Fe Fe Fe Si Si Si Fe Si Fe Fe Fe Si Si Si Fe Si Fe Fe Fe Si Si Si Fe Si Fe Fe Fe Si Si Si Fe Si Fe Fe Fe Si Si Si Fe Si Fe Fe Fe Si Si Si Fe Si Fe Fe Fe Si Si Si Fe Si Fe Fe Fe Si Si Si Fe Si Fe Fe Fe Si Si Si Fe Si Fe Fe Fe Si Si Si Fe Si Fe Fe Fe Si Si Si Fe Si Fe Fe Fe Si Si Si Fe Si Fe Fe Fe Si Si Si Fe Si Fe Fe Fe Si Si Si Fe Si Fe Fe Fe Si Si Si Fe Si Fe Fe Fe Si Si", "substrate_atoms": 110, "positions_from_the_learned_potential_A": [[5.9, 8.11, 7.6], [1.69, 8.11, 7.6], [3.79, 9.57, 7.81], [7.59, 9.23, 7.94], [1.48, 0.01, 8.16], [6.12, 0.01, 8.16], [1.92, 6.7, 9.57], [5.67, 6.7, 9.57], [1.8, 1.2, 9.76], [5.79, 1.2, 9.76], [3.79, 8.3, 9.62], [0.0, 5.51, 9.71], [0.0, 2.12, 9.69], [3.8, 0.72, 9.44], [0.0, 8.55, 9.75], [3.8, 5.18, 9.68], [1.58, 10.7, 11.26], [2.26, 2.7, 11.12], [5.34, 2.7, 11.12], [6.01, 10.7, 11.26], [7.59, 4.04, 11.42], [3.8, 9.26, 11.67], [7.59, 9.32, 11.65], [3.79, 4.1, 11.45], [6.01, 8.07, 11.93], [5.35, 5.36, 11.95], [2.24, 5.36, 11.95], [1.58, 8.07, 11.94], [5.69, 1.34, 13.47], [1.9, 1.34, 13.47], [5.69, 6.71, 13.47], [1.9, 6.71, 13.47], [7.59, 2.68, 13.47], [3.8, 10.74, 13.47], [3.8, 7.57, 13.47], [0.0, 5.85, 13.47], [3.8, 3.16, 13.47], [0.0, 10.26, 13.47], [5.35, 5.37, 15.03], [6.03, 8.05, 15.03], [1.56, 8.05, 15.03], [2.24, 5.37, 15.03], [3.8, 9.39, 15.37], [0.0, 4.03, 15.37], [3.8, 4.03, 15.37], [0.0, 9.39, 15.37], [2.24, 2.68, 15.71], [1.56, 10.74, 15.71], [6.03, 10.74, 15.71], [5.35, 2.68, 15.71], [1.9, 6.71, 17.27], [5.69, 6.71, 17.27], [1.9, 1.34, 17.27], [5.69, 1.34, 17.27], [3.8, 8.05, 17.27], [0.0, 5.37, 17.27], [0.0, 2.2, 17.27], [3.8, 0.48, 17.27], [0.0, 8.53, 17.27], [3.8, 4.89, 17.27], [1.56, 0.0, 18.82], [2.24, 2.68, 18.82], [5.35, 2.68, 18.82], [6.03, 0.0, 18.82], [0.0, 4.03, 19.16], [3.8, 9.39, 19.16], [0.0, 9.39, 19.16], [3.8, 4.03, 19.16], [6.03, 8.05, 19.5], [5.35, 5.37, 19.5], [2.24, 5.37, 19.5], [1.56, 8.05, 19.5], [5.65, 1.41, 21.03], [1.91, 1.38, 21.02], [5.71, 6.68, 21.05], [1.89, 6.68, 21.05], [7.59, 2.7, 21.09], [3.79, 10.72, 21.07], [3.8, 7.55, 21.06], [0.0, 5.85, 21.05], [3.8, 3.2, 21.08], [0.02, 10.24, 21.08], [5.37, 5.4, 22.64], [6.03, 8.09, 22.56], [1.57, 8.08, 22.58], [2.24, 5.4, 22.62], [3.81, 9.19, 22.88], [0.02, 4.09, 23.08], [3.79, 4.11, 23.06], [0.0, 9.33, 22.91], [2.21, 2.75, 23.31], [1.62, 0.02, 23.25], [5.97, 0.0, 23.23], [5.37, 2.74, 23.3], [1.97, 6.61, 25.06], [5.64, 6.57, 25.01], [1.83, 1.32, 24.71], [5.76, 1.29, 24.69], [3.84, 8.22, 24.97], [0.02, 5.44, 24.9], [7.58, 2.16, 24.88], [3.8, 1.1, 25.24], [7.54, 8.35, 24.81], [3.8, 5.1, 24.85], [1.51, 10.59, 26.06], [6.04, 10.56, 26.06], [3.78, 9.84, 26.81], [0.01, 9.36, 26.52], [5.89, 8.08, 27.31], [1.76, 8.16, 27.05], [4.91, 10.15, 52.88], [0.68, 5.1, 52.31], [7.49, 7.22, 52.29], [0.75, 9.28, 51.66], [5.72, 8.45, 51.5], [1.79, 7.04, 50.74], [6.61, 10.57, 50.96], [7.54, 5.55, 50.21], [7.49, 8.26, 49.85], [5.72, 6.92, 49.28], [5.0, 9.04, 49.27], [5.75, 0.36, 48.56], [0.67, 6.63, 48.39], [6.87, 8.81, 47.71], [1.53, 8.81, 47.71], [4.99, 7.35, 47.15], [4.99, 10.03, 46.73], [0.68, 5.14, 46.16], [7.52, 7.26, 46.16], [0.68, 9.3, 45.45], [5.74, 8.41, 45.31], [1.82, 7.02, 44.6], [6.6, 10.6, 44.6], [7.52, 5.56, 44.03], [7.52, 8.24, 43.61], [5.74, 6.93, 43.04], [4.99, 9.05, 43.04], [5.74, 0.35, 42.33], [0.68, 6.62, 42.18], [6.88, 8.81, 41.47], [1.54, 8.81, 41.48], [4.99, 7.35, 40.91], [4.99, 10.03, 40.49], [0.68, 5.14, 39.92], [7.52, 7.26, 39.92], [0.68, 9.3, 39.21], [5.74, 8.41, 39.06], [1.82, 7.02, 38.35], [6.6, 10.6, 38.36], [7.52, 5.56, 37.79], [7.52, 8.24, 37.37], [5.74, 6.93, 36.8], [4.99, 9.05, 36.8], [5.74, 0.35, 36.09], [0.68, 6.62, 35.94], [6.88, 8.81, 35.23], [1.54, 8.81, 35.24], [4.99, 7.35, 34.67], [4.99, 10.03, 34.25], [0.68, 5.14, 33.68], [7.52, 7.25, 33.68], [0.69, 9.3, 33.01], [5.74, 8.41, 32.83], [1.83, 7.0, 32.11], [6.57, 10.6, 32.15], [7.55, 5.55, 31.55], [7.56, 8.27, 31.14], [5.8, 6.94, 30.59], [4.96, 9.06, 30.42], [3.29, 7.5, 29.87], [0.65, 6.64, 29.73], [6.96, 8.89, 29.06], [1.62, 8.53, 28.75], [5.07, 7.19, 28.5], [7.44, 3.0, 52.88], [3.21, 8.68, 52.31], [2.43, 0.07, 52.29], [3.28, 2.12, 51.66], [0.66, 1.29, 51.5], [4.32, 10.62, 50.74], [1.55, 3.41, 50.96], [2.48, 9.13, 50.21], [2.43, 1.11, 49.85], [0.66, 10.5, 49.28], [7.53, 1.89, 49.27], [0.68, 3.93, 48.56], [3.2, 10.21, 48.39], [1.81, 1.65, 47.71], [4.06, 1.65, 47.71], [7.52, 0.19, 47.15], [7.52, 2.88, 46.73], [3.21, 8.72, 46.16], [2.46, 0.1, 46.16], [3.21, 2.14, 45.45], [0.68, 1.25, 45.31], [4.35, 10.6, 44.6], [1.54, 3.45, 44.6], [2.46, 9.14, 44.03], [2.46, 1.09, 43.61], [0.68, 10.51, 43.04], [7.52, 1.89, 43.04], [0.68, 3.93, 42.33], [3.21, 10.2, 42.18], [1.82, 1.65, 41.47], [4.07, 1.66, 41.48], [7.52, 0.19, 40.91], [7.52, 2.88, 40.49], [3.21, 8.72, 39.92], [2.46, 0.1, 39.92], [3.21, 2.14, 39.21], [0.68, 1.25, 39.06], [4.35, 10.6, 38.35], [1.54, 3.45, 38.36], [2.46, 9.14, 37.79], [2.46, 1.09, 37.37], [0.68, 10.51, 36.8], [7.52, 1.89, 36.8], [0.68, 3.93, 36.09], [3.21, 10.2, 35.94], [1.82, 1.65, 35.23], [4.07, 1.66, 35.24], [7.52, 0.19, 34.67], [7.52, 2.88, 34.25], [3.21, 8.71, 33.68], [2.46, 0.1, 33.68], [3.21, 2.15, 33.01], [0.68, 1.25, 32.84], [4.33, 10.58, 32.14], [1.53, 3.46, 32.12], [2.48, 9.11, 31.53], [2.46, 1.1, 31.17], [0.69, 10.51, 30.68], [7.5, 1.92, 30.52], [5.73, 0.37, 29.95], [3.12, 10.23, 29.71], [1.76, 1.67, 29.09], [4.03, 1.63, 29.11], [7.55, 0.32, 28.66], [2.38, 6.57, 52.88], [5.74, 1.52, 52.31], [4.96, 3.65, 52.29], [5.82, 5.7, 51.66], [3.19, 4.87, 51.5], [6.85, 3.46, 50.74], [4.08, 6.99, 50.96], [5.01, 1.98, 50.21], [4.96, 4.69, 49.85], [3.19, 3.34, 49.28], [2.47, 5.47, 49.27], [3.22, 7.51, 48.56], [5.73, 3.05, 48.39], [4.34, 5.23, 47.71], [6.59, 5.23, 47.71], [2.46, 3.77, 47.15], [2.46, 6.45, 46.73], [5.74, 1.56, 46.16], [4.99, 3.68, 46.16], [5.74, 5.72, 45.45], [3.21, 4.83, 45.31], [6.88, 3.44, 44.6], [4.07, 7.02, 44.6], [4.99, 1.98, 44.03], [4.99, 4.67, 43.61], [3.21, 3.35, 43.04], [2.46, 5.47, 43.04], [3.21, 7.51, 42.33], [5.74, 3.04, 42.18], [4.35, 5.23, 41.47], [6.6, 5.23, 41.48], [2.46, 3.77, 40.91], [2.46, 6.45, 40.49], [5.74, 1.56, 39.92], [4.99, 3.68, 39.92], [5.74, 5.72, 39.21], [3.21, 4.83, 39.06], [6.88, 3.44, 38.35], [4.07, 7.02, 38.36], [4.99, 1.98, 37.79], [4.99, 4.67, 37.37], [3.21, 3.35, 36.8], [2.46, 5.47, 36.8], [3.21, 7.51, 36.09], [5.74, 3.04, 35.94], [4.35, 5.23, 35.23], [6.6, 5.23, 35.24], [2.46, 3.77, 34.67], [2.46, 6.45, 34.25], [5.74, 1.56, 33.69], [4.99, 3.68, 33.68], [5.75, 5.72, 32.98], [3.21, 4.84, 32.83], [6.87, 3.44, 32.14], [4.07, 7.03, 32.1], [5.0, 1.98, 31.56], [4.98, 4.69, 31.15], [3.23, 3.34, 30.61], [2.46, 5.47, 30.41], [0.73, 3.94, 29.91], [5.71, 3.1, 29.74], [4.35, 5.15, 29.0], [6.61, 5.15, 29.03], [2.52, 3.77, 28.45]], "relaxed_positions_A": [[5.9, 8.11, 7.6], [1.69, 8.11, 7.6], [3.79, 9.57, 7.81], [7.59, 9.23, 7.94], [1.48, 0.01, 8.16], [6.12, 0.01, 8.16], [1.92, 6.7, 9.57], [5.67, 6.7, 9.57], [1.8, 1.2, 9.76], [5.79, 1.2, 9.76], [3.79, 8.3, 9.62], [0.0, 5.51, 9.71], [0.0, 2.12, 9.69], [3.8, 0.72, 9.44], [0.0, 8.55, 9.75], [3.8, 5.18, 9.68], [1.58, 10.7, 11.26], [2.26, 2.7, 11.12], [5.34, 2.7, 11.12], [6.01, 10.7, 11.26], [7.59, 4.04, 11.42], [3.8, 9.26, 11.67], [7.59, 9.32, 11.65], [3.79, 4.1, 11.45], [6.01, 8.07, 11.93], [5.35, 5.36, 11.95], [2.24, 5.36, 11.95], [1.58, 8.07, 11.94], [5.69, 1.34, 13.47], [1.9, 1.34, 13.47], [5.69, 6.71, 13.47], [1.9, 6.71, 13.47], [7.59, 2.68, 13.47], [3.8, 10.74, 13.47], [3.8, 7.57, 13.47], [0.0, 5.85, 13.47], [3.8, 3.16, 13.47], [0.0, 10.26, 13.47], [5.35, 5.37, 15.03], [6.03, 8.05, 15.03], [1.56, 8.05, 15.03], [2.24, 5.37, 15.03], [3.8, 9.39, 15.37], [0.0, 4.03, 15.37], [3.8, 4.03, 15.37], [0.0, 9.39, 15.37], [2.24, 2.68, 15.71], [1.56, 10.74, 15.71], [6.03, 10.74, 15.71], [5.35, 2.68, 15.71], [1.9, 6.71, 17.27], [5.69, 6.71, 17.27], [1.9, 1.34, 17.27], [5.69, 1.34, 17.27], [3.8, 8.05, 17.27], [0.0, 5.37, 17.27], [0.0, 2.2, 17.27], [3.8, 0.48, 17.27], [0.0, 8.53, 17.27], [3.8, 4.89, 17.27], [1.56, 0.0, 18.82], [2.24, 2.68, 18.82], [5.35, 2.68, 18.82], [6.03, 0.0, 18.82], [0.0, 4.03, 19.16], [3.8, 9.39, 19.16], [0.0, 9.39, 19.16], [3.8, 4.03, 19.16], [6.03, 8.05, 19.5], [5.35, 5.37, 19.5], [2.24, 5.37, 19.5], [1.56, 8.05, 19.5], [5.67, 1.4, 21.04], [1.92, 1.4, 21.04], [5.71, 6.68, 21.05], [1.88, 6.68, 21.05], [7.59, 2.7, 21.08], [3.8, 10.73, 21.07], [3.79, 7.56, 21.06], [-0.0, 5.86, 21.04], [3.8, 3.2, 21.08], [0.0, 10.23, 21.08], [5.37, 5.4, 22.63], [6.03, 8.08, 22.57], [1.56, 8.07, 22.6], [2.24, 5.38, 22.6], [3.79, 9.21, 22.88], [0.02, 4.07, 23.09], [3.79, 4.11, 23.06], [0.0, 9.33, 22.91], [2.22, 2.74, 23.29], [1.61, 0.01, 23.24], [5.98, 0.0, 23.24], [5.37, 2.73, 23.29], [1.97, 6.63, 25.06], [5.66, 6.6, 24.92], [1.82, 1.31, 24.71], [5.77, 1.3, 24.7], [3.85, 8.24, 24.97], [0.03, 5.48, 24.86], [7.58, 2.17, 24.85], [3.79, 1.06, 25.2], [7.53, 8.37, 24.82], [3.79, 5.12, 24.83], [1.49, 10.58, 26.04], [6.04, 10.57, 26.07], [3.8, 9.85, 26.79], [-0.0, 9.36, 26.54], [5.87, 8.09, 27.38], [1.77, 8.19, 27.06], [4.91, 10.15, 52.94], [0.68, 5.1, 52.37], [7.49, 7.22, 52.35], [0.75, 9.28, 51.72], [5.72, 8.44, 51.56], [1.79, 7.04, 50.81], [6.61, 10.56, 51.03], [7.54, 5.55, 50.28], [7.5, 8.26, 49.91], [5.72, 6.92, 49.34], [5.0, 9.04, 49.33], [5.75, 0.35, 48.62], [0.67, 6.62, 48.46], [6.87, 8.8, 47.77], [1.53, 8.81, 47.77], [4.99, 7.35, 47.21], [4.99, 10.03, 46.79], [0.68, 5.14, 46.22], [7.52, 7.25, 46.22], [0.68, 9.3, 45.52], [5.74, 8.4, 45.37], [1.82, 7.01, 44.66], [6.6, 10.6, 44.66], [7.52, 5.56, 44.09], [7.52, 8.24, 43.67], [5.74, 6.93, 43.1], [4.99, 9.04, 43.1], [5.74, 0.35, 42.4], [0.68, 6.61, 42.25], [6.88, 8.8, 41.54], [1.54, 8.81, 41.54], [4.99, 7.35, 40.97], [4.99, 10.03, 40.55], [0.68, 5.14, 39.98], [7.52, 7.25, 39.98], [0.68, 9.3, 39.27], [5.74, 8.4, 39.13], [1.82, 7.01, 38.42], [6.6, 10.6, 38.42], [7.52, 5.56, 37.85], [7.52, 8.24, 37.43], [5.74, 6.93, 36.86], [4.99, 9.04, 36.86], [5.74, 0.35, 36.15], [0.68, 6.61, 36.01], [6.88, 8.8, 35.3], [1.54, 8.81, 35.3], [4.99, 7.35, 34.73], [4.99, 10.03, 34.31], [0.68, 5.14, 33.75], [7.52, 7.25, 33.73], [0.69, 9.29, 33.06], [5.74, 8.41, 32.89], [1.83, 6.99, 32.17], [6.56, 10.6, 32.19], [7.54, 5.55, 31.6], [7.55, 8.24, 31.2], [5.78, 6.93, 30.64], [4.97, 9.05, 30.47], [3.27, 7.51, 29.93], [0.68, 6.61, 29.79], [6.99, 8.85, 29.11], [1.62, 8.48, 28.76], [5.02, 7.16, 28.52], [7.44, 2.99, 52.94], [3.21, 8.68, 52.37], [2.43, 0.06, 52.35], [3.29, 2.12, 51.72], [0.66, 1.29, 51.56], [4.32, 10.62, 50.81], [1.55, 3.4, 51.03], [2.48, 9.13, 50.28], [2.43, 1.1, 49.91], [0.66, 10.5, 49.34], [7.53, 1.88, 49.33], [0.68, 3.93, 48.62], [3.2, 10.2, 48.46], [1.81, 1.65, 47.77], [4.06, 1.65, 47.77], [7.52, 0.19, 47.21], [7.52, 2.87, 46.79], [3.21, 8.72, 46.22], [2.46, 0.1, 46.22], [3.21, 2.14, 45.52], [0.68, 1.24, 45.37], [4.35, 10.59, 44.66], [1.54, 3.44, 44.66], [2.46, 9.14, 44.09], [2.46, 1.08, 43.67], [0.68, 10.51, 43.1], [7.52, 1.88, 43.1], [0.68, 3.93, 42.4], [3.21, 10.19, 42.25], [1.82, 1.65, 41.54], [4.07, 1.65, 41.54], [7.52, 0.19, 40.97], [7.52, 2.87, 40.55], [3.21, 8.72, 39.98], [2.46, 0.1, 39.98], [3.21, 2.14, 39.27], [0.68, 1.24, 39.13], [4.35, 10.59, 38.42], [1.54, 3.44, 38.42], [2.46, 9.14, 37.85], [2.46, 1.08, 37.43], [0.68, 10.51, 36.86], [7.52, 1.88, 36.86], [0.68, 3.93, 36.15], [3.21, 10.19, 36.01], [1.82, 1.65, 35.3], [4.07, 1.65, 35.3], [7.52, 0.19, 34.73], [7.52, 2.87, 34.31], [3.21, 8.71, 33.75], [2.45, 0.09, 33.74], [3.22, 2.14, 33.07], [0.67, 1.25, 32.9], [4.32, 10.57, 32.2], [1.53, 3.47, 32.18], [2.48, 9.1, 31.58], [2.46, 1.1, 31.26], [0.69, 10.49, 30.74], [7.51, 1.89, 30.59], [5.71, 0.39, 29.98], [3.12, 10.25, 29.78], [1.81, 1.61, 29.17], [4.04, 1.64, 29.13], [7.56, 0.33, 28.71], [2.38, 6.57, 52.94], [5.74, 1.52, 52.37], [4.96, 3.64, 52.35], [5.82, 5.7, 51.72], [3.19, 4.86, 51.56], [6.85, 3.46, 50.81], [4.08, 6.98, 51.03], [5.01, 1.97, 50.28], [4.96, 4.68, 49.91], [3.19, 3.34, 49.34], [2.47, 5.46, 49.33], [3.22, 7.51, 48.62], [5.73, 3.05, 48.46], [4.34, 5.23, 47.77], [6.59, 5.23, 47.77], [2.46, 3.77, 47.21], [2.46, 6.45, 46.79], [5.74, 1.56, 46.22], [4.99, 3.67, 46.22], [5.74, 5.72, 45.52], [3.21, 4.82, 45.37], [6.88, 3.44, 44.66], [4.07, 7.02, 44.66], [4.99, 1.98, 44.09], [4.99, 4.66, 43.67], [3.21, 3.35, 43.1], [2.46, 5.46, 43.1], [3.21, 7.51, 42.4], [5.74, 3.03, 42.25], [4.35, 5.23, 41.54], [6.6, 5.23, 41.54], [2.46, 3.77, 40.97], [2.46, 6.45, 40.55], [5.74, 1.56, 39.98], [4.99, 3.67, 39.98], [5.74, 5.72, 39.27], [3.21, 4.82, 39.13], [6.88, 3.44, 38.42], [4.07, 7.02, 38.42], [4.99, 1.98, 37.85], [4.99, 4.66, 37.43], [3.21, 3.35, 36.86], [2.46, 5.46, 36.86], [3.21, 7.51, 36.15], [5.74, 3.03, 36.01], [4.35, 5.23, 35.3], [6.6, 5.23, 35.3], [2.46, 3.77, 34.73], [2.46, 6.45, 34.31], [5.74, 1.56, 33.76], [4.99, 3.68, 33.74], [5.75, 5.72, 33.05], [3.22, 4.83, 32.89], [6.88, 3.43, 32.19], [4.07, 7.04, 32.15], [5.0, 1.96, 31.61], [4.99, 4.68, 31.21], [3.24, 3.33, 30.7], [2.49, 5.45, 30.48], [0.72, 3.93, 29.95], [5.73, 3.08, 29.81], [4.37, 5.12, 29.06], [6.61, 5.17, 29.08], [2.61, 3.7, 28.51]], "largest_force_eV_per_A": 0.071}, "notes_on_the_results": {"warnings": ["La₂Hf₂O₇'s bare levels, and so the dipole, are those of its partly filled plane, and may be far from a real surface's. So may the line-up, where the crystals hardly bond.", "Alone, the slab of FeSi has states deep in its gap, as a face that isn't fully reconstructed does. Its bare levels, the dipole and the work may therefore be far from a real surface's, and so may the line-up where the crystals hardly bond.", "The joined cell has next to no gap in r²SCAN, so the offsets depend on how the states there are filled."]}, "run_times": ["structure search with the learned potential PET-MAD and D3 (302 atoms): 530 s on 16 vCPUs (Intel Xeon).", "r²SCAN+rVV10 potentials and edges of a bulk crystal in our DFT code, 2 runs (8 to 22 atoms): 6 to 9 s each on 16 vCPUs (AMD EPYC).", "HSE06 band edges of a bulk crystal in our DFT code (22 atoms): 20 s on 60 vCPUs (AMD EPYC).", "HSE06 band edges of a bulk crystal in our DFT code (8 atoms): 10 s on 16 vCPUs (AMD EPYC).", "r²SCAN+rVV10 relaxation of a slab in our DFT code, 3 runs (110 to 302 atoms): 68 to 1,454 s each on 16 vCPUs (AMD EPYC).", "r²SCAN+rVV10 single point of a slab in our DFT code, 3 runs (110 to 302 atoms): 72 to 681 s each on 16 vCPUs (AMD EPYC)."]}